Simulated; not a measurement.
{"formula": "Fr2Pd3Te4", "space_group": "Fmmm", "property": "electric field gradients and quadrupole couplings", "method": {"name": "r²SCAN+rVV10", "program": "dft", "known_error": "In our tests on 74 crystals, 83 quadrupole couplings of various elements lay typically 10% from the measured ones, and within 25% four times in five, though small ones can be far off."}, "notes": ["The gradients are for atoms at rest. Vzz is the tensor's principal value of largest size. A site's number counts its element's sites in the structure's order.", "Spin–orbit coupling is left out, which can move the gradients at and beside Te. In our tests it moved some heavy elements' by next to nothing, and Bi's in Bi₂Se₃ by over half.", "We haven't compared a gradient at Fr with measurement, so the known error doesn't cover it.", "The remaining notes are on the crystal's structure and ground state.", "Nearly all the compounds of Fr from which the hull is built are copies of like elements' compounds, so a missing competing phase is likelier than usual.", "Without spin–orbit coupling, a narrow gap in r²SCAN+rVV10 of a compound of Sb, Te, Hg or Tl can be too wide as well as too narrow."], "caution": "Some of these results are doubtful; see the notes after them.", "values": {"sites": {"Fr": {"Vzz_1e21_V_per_m2": 14.0, "asymmetry": 0.81, "Vzz_axis": "along c"}, "Pd1": {"Vzz_1e21_V_per_m2": null}, "Pd2": {"Vzz_1e21_V_per_m2": null}, "Te": {"Vzz_1e21_V_per_m2": 1.07, "asymmetry": 0.63}}}, "structure": {"cell": {"a": 6.916, "b": 11.971, "c": 14.639}, "sites": [["Fr", "8i", 0, 0, 0.3548], ["Pd", "4a", 0, 0, 0], ["Pd", "8e", 0.25, 0.25, 0], ["Te", "16m", 0, 0.167, 0.1175]], "relaxed_in": "r²SCAN+rVV10", "starting_structure": "a guess, made by putting other elements into another crystal's structure, with its cell estimated from like compounds, by learned potentials and a fit to DFT's volumes"}, "ground_state": {"method": "r²SCAN+rVV10", "program": "dft", "energy_above_hull_meV_per_atom": 0, "magnetic_order": "none"}, "notes_on_the_results": {"notes": ["In 10²¹ V/m², Vzz comes out as +2.99 (asymmetry 0.31) at Pd1 and +3.27 (asymmetry 0.98) at Pd2. That isn't given as a value, since it's what is left of large parts that cancel, on which our codes have disagreed.", "Where the asymmetry is near 1, Vzz's sign and axis say little."]}, "run_times": {"this_property": ["r²SCAN+rVV10 single point with electric field gradients (9 atoms, 135 k-points): 54 s on 4 vCPUs (Intel Xeon)."]}}